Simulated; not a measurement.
{"property": "how strain changes a point defect's energies", "host": "polar orthorhombic HfO2", "formula": "HfO2", "defect": "Sc on a site of Hf paired with an interstitial H", "symbol": "Sc_Hf–H_i", "method": "Plane-wave PAW DFT, in a supercell of 144 sites with one k-point away from Γ, Gaussian smearing of 0.01 eV and no symmetry, at 0 K and without vibrations, dispersion or spin–orbit coupling. Each charge starts from its own lowest site, structure and spin, which a search of many sites, rebonded shapes and random moves had found in r²SCAN and HSE06, without strain and with an older build. HSE06 relaxed the atoms to 0.005 eV/Å without strain, and to 0.01 at each strain of the series. DD-r²SCAN and r²SCAN each moved the atoms again, without strain. Each method has its own lattice and elastic constants, and its cutoff's middle is 510 eV in HSE06, 570 eV in DD-r²SCAN and 570 eV in r²SCAN. DD-r²SCAN is a dielectric-dependent global hybrid on r²SCAN, whose 21.2% of exact exchange is the inverse of r²SCAN's optical permittivity. Each relaxed cell was searched for lower electronic states. A strained one starts from the unstrained structure and magnetic order, so another form may come lower under strain. Dipoles come from the stress less the perfect supercell's, averaged over the defect's own symmetry. Charged formation energies have Kumagai and Oba's correction, with r²SCAN's static permittivity and its slope in the strain. Their dipoles take the band edge's own slope, in place of the program's estimated offset.", "known_error": "Against measurements, and as a share of their mean size, HSE06 missed the volumes of 12 dopants in Si, Ge, GaAs and diamond by 20% on average, the pressure shifts of 16 levels in Si, Ge, GaAs and InP by 19%, and the traceless dipoles of 6 defects in Si and diamond by 26%, with every clear sign right. Most of those levels' shifts are largely the band's own. No other host was checked, and so no oxide or nitride.", "definitions": "Strain and stress are positive in tension. The conventional cell's a lies along x and its b in the plane of x and y, and tensors are listed as xx, yy, zz, yz, xz and xy. The elastic dipole is minus the formation energy's slope in the strain, with the atoms' chemical potentials fixed. The relaxation volume is that energy's slope in the pressure, where 1 Å³ is 6.24 meV/GPa. It's the crystal's change of volume at a fixed number of sites. An atom's listed neighbours are only its nearest, and may leave out bonds that are over about a tenth longer. A charged defect's values depend on where its electrons go, and have the Fermi level tied to the valence band's top unless they name the conduction band. Where a strain splits either edge, dipoles and slopes take its mean, while the series takes the highest valence state and the lowest conduction one. Under biaxial strain the crystal is a film on the named plane with a free face, and under uniaxial stress a bar along the named direction with free sides, both by linear elasticity. The values hold only for the printed form and its copies under the host's symmetry. Any form on an unlike site or along an unlike bond wasn't strained, though it can lie close in energy and have slopes of the other sign.", "notes": ["By the search it can also take the charge +1, at which it wasn't strained."], "host_crystal": {"space_group": "Pca2_1", "a_b_c_Å": {"HSE06": [5.245, 5.034, 5.061], "DD-r²SCAN": [5.226, 5.017, 5.043], "r²SCAN": [5.246, 5.03, 5.059]}, "volume_per_atom_Å3": {"HSE06": 11.14, "DD-r²SCAN": 11.02, "r²SCAN": 11.12}, "bulk_modulus_GPa": {"HSE06": 222, "DD-r²SCAN": 235, "r²SCAN": 223}, "elastic_constants_in_HSE06_GPa": {"C11": 384, "C12": 146, "C13": 108, "C22": 425, "C23": 134, "C33": 416, "C44": 100, "C55": 93, "C66": 137}, "band_gap_eV": {"HSE06": 6.09, "DD-r²SCAN": 6.9, "r²SCAN": 4.94}, "gap_under_pressure_meV_per_GPa": {"HSE06": 8.8, "DD-r²SCAN": 11.3, "r²SCAN": 11.1}, "dipole_to_add_per_unit_charge_for_the_conduction_band_in_HSE06_eV": [-0.1, 2.9, 3.4, 0.0, 0.0, 0.0]}, "states": [{"charge": 0, "net_spin_μB": 0, "structure_in_HSE06": {"point_group_within_0.1_Å": "1", "in_words": "One H lies between the sites, with 1 O at 0.97 Å. One Sc has 7 O at 2.08 to 2.27 Å and 1 H at 2.36 Å, and lies 0.17 Å from a site of Hf, which in the perfect crystal has 7 neighbours at a mean 2.15 Å.", "nearest_atoms_Å": ["H -0.04 1.17 -0.17", "Sc 0.05 -1.16 0.18", "O -0.80 0.70 -0.53", "O -1.41 -2.02 1.40", "O 1.09 -2.43 -1.16", "O 1.24 -2.42 1.41", "O 1.74 -0.01 -0.59", "O 0.53 -0.02 1.97", "O -1.58 -2.01 -1.16"]}, "Bader_charges_and_volumes_in_HSE06": "H +0.57 e and 1.6 Å³; Sc +2.18 e and 8.1 Å³; the perfect host's Hf +2.78 e and 9.7 Å³; the perfect host's O -1.39 e and 11.9 Å³", "elastic_dipole_eV": {"HSE06": [1.6, 1.9, 3.3, -1.7, -0.1, -1.7], "DD-r²SCAN": [1.7, 2.0, 3.3, -1.8, -0.2, -1.8], "r²SCAN": [1.6, 2.0, 3.3, -1.8, -0.2, -1.7]}, "relaxation_volume_Å3": {"HSE06": 1.6, "DD-r²SCAN": 1.6, "r²SCAN": 1.7}, "slopes_of_the_formation_energy": {"meV_per_%_of_biaxial_strain": {"(0 0 1)": {"HSE06": -16, "DD-r²SCAN": -17, "r²SCAN": -17}}, "meV_per_%_of_strain_under_uniaxial_stress": {"[1 0 0]": {"HSE06": -5, "DD-r²SCAN": -5, "r²SCAN": -5}}}}, {"charge": -2, "net_spin_μB": 0, "structure_in_HSE06": {"point_group_within_0.1_Å": "1", "in_words": "One H lies between the sites, with 2 Hf at 1.96 to 1.99 Å, 4 O at 2.13 to 2.31 Å and 1 Hf at 2.57 Å. One Sc has 6 O at 2.12 to 2.24 Å and 1 O at 2.42 Å, and lies on a site of Hf, which in the perfect crystal has 7 neighbours at a mean 2.15 Å. One O has 2 Hf at 2.08 to 2.21 Å, 1 Sc at 2.12 Å, 1 H at 2.13 Å, 1 Hf at 2.42 Å and 2 O at 2.48 Å, and lies 0.63 Å from a site of O, which in the perfect crystal has 3 neighbours at a mean 2.10 Å.", "nearest_atoms_Å": ["O -0.60 0.05 -0.95", "H 0.04 1.22 0.72", "Sc 0.56 -1.27 0.25", "Hf 0.21 1.41 2.66", "Hf -1.90 1.35 0.29", "Hf 0.19 1.35 -2.36", "O 2.26 -0.26 -0.52", "O -0.87 -2.27 1.48", "O -0.93 2.97 1.54", "O 1.11 -0.33 2.12", "O 1.62 -2.67 -1.06", "O 1.79 -2.68 1.48", "O 1.85 2.44 1.49", "O -1.59 0.42 2.13", "O -1.09 -2.45 -1.07", "Hf -2.29 -1.17 -2.17", "O -2.99 -0.27 -0.40", "O -1.53 0.39 -3.22", "Hf 0.56 3.69 0.23"]}, "Bader_charges_and_volumes_in_HSE06": "H -0.54 e and 5.5 Å³; Sc +2.19 e and 8.4 Å³; O -1.39 e and 11.6 Å³", "elastic_dipole_eV": {"HSE06": [-0.6, 9.6, 10.5, -2.2, -2.1, -0.5], "DD-r²SCAN": [-0.3, 10.2, 11.3, -2.5, -2.4, -0.4], "r²SCAN": [-0.3, 9.6, 11.0, -2.4, -2.1, -0.4]}, "relaxation_volume_Å3": {"HSE06": 4.4, "DD-r²SCAN": 4.7, "r²SCAN": 4.7}, "relaxation_volume_with_the_Fermi_level_at_the_conduction_band_Å3": {"HSE06": 1.6, "DD-r²SCAN": 1.1, "r²SCAN": 1.1}, "slopes_of_the_formation_energy": {"meV_per_%_of_biaxial_strain": {"(0 0 1)": {"HSE06": -29, "DD-r²SCAN": -31, "r²SCAN": -28}}, "meV_per_%_of_strain_under_uniaxial_stress": {"[1 0 0]": {"HSE06": 51, "DD-r²SCAN": 54, "r²SCAN": 51}}}}], "levels": [{"transition": "(0/-2)", "above_the_valence_band_eV": {"HSE06": 4.29, "DD-r²SCAN": 4.71, "r²SCAN": 3.46}, "growth_of_its_distance_from_the_valence_band_meV_per_GPa": {"HSE06": 9, "DD-r²SCAN": 10, "r²SCAN": 9}, "growth_of_its_distance_from_the_conduction_band_meV_per_GPa": {"HSE06": 0, "DD-r²SCAN": 2, "r²SCAN": 2}}], "agreement_of_the_methods": "Each of the defect's volumes and slopes has 3 methods. Of the 7 that aren't close to zero, they agree on every sign, and their range is a median 6% of the largest size. They agree on the order of the charges' volumes.", "series_in_HSE06": {"hydrostatic_pressure": {"volume_change_%": [-1.5, 0.0, 1.5], "pressure_GPa": [3.48, 0.0, -3.15], "band_gap_eV": [6.121, 6.085, 6.062], "charge_0": {"change_in_formation_energy_meV": [32, 0, -36], "mean_distance_from_H_to_its_1_nearest_O_Å": [0.966, 0.966, 0.966], "mean_distance_from_Sc_to_its_7_nearest_O_Å": [2.15, 2.163, 2.176]}, "charge_-2": {"change_in_formation_energy_meV": [96, 0, -90], "mean_distance_from_H_to_its_2_nearest_Hf_Å": [1.97, 1.975, 1.979], "mean_distance_from_Sc_to_its_6_nearest_O_Å": [2.158, 2.165, 2.171]}, "(0/-2)_above_the_valence_band_eV": [4.321, 4.289, 4.262]}, "biaxial_strain_on_(0 0 1)": {"strain_%": [-2.0, -1.0, 0.0, 1.0, 2.0], "stress_GPa": [-10.51, -5.04, 0.0, 4.52, 8.34], "volume_change_per_unit_strain": 1.42, "band_gap_eV": [6.093, 6.098, 6.085, 6.081, 6.102], "rise_of_the_valence_top_beyond_its_mean_slope_meV": [17, -2, 0, -3, -18], "charge_0": {"change_in_formation_energy_meV": [22, 14, 0, -19, -42], "mean_distance_from_H_to_its_1_nearest_O_Å": [0.965, 0.966, 0.966, 0.966, 0.966], "mean_distance_from_Sc_to_its_7_nearest_O_Å": [2.139, 2.151, 2.163, 2.176, 2.189]}, "charge_-2": {"change_in_formation_energy_meV": [-26, 22, 0, -35, -74], "mean_distance_from_H_to_its_2_nearest_Hf_Å": [1.985, 1.98, 1.975, 1.971, 1.97], "mean_distance_from_Sc_to_its_6_nearest_O_Å": [2.161, 2.163, 2.165, 2.166, 2.166]}, "(0/-2)_above_the_valence_band_eV": [4.265, 4.293, 4.289, 4.281, 4.273]}, "uniaxial_stress_along_[1 0 0]": {"strain_%": [-1.0, 0.0, 1.0], "stress_GPa": [-3.36, 0.0, 3.11], "volume_change_per_unit_strain": 0.54, "band_gap_eV": [6.071, 6.085, 6.102], "charge_0": {"change_in_formation_energy_meV": [5, 0, -5], "mean_distance_from_H_to_its_1_nearest_O_Å": [0.965, 0.966, 0.966], "mean_distance_from_Sc_to_its_7_nearest_O_Å": [2.158, 2.163, 2.168]}, "charge_-2": {"change_in_formation_energy_meV": [-54, 0, 46], "mean_distance_from_H_to_its_2_nearest_Hf_Å": [1.971, 1.975, 1.98], "mean_distance_from_Sc_to_its_6_nearest_O_Å": [2.165, 2.165, 2.163]}, "(0/-2)_above_the_valence_band_eV": [4.259, 4.289, 4.315]}}, "run_times": ["HSE06 relaxation and search for lower states of the perfect supercell, in the DFT code (144 atoms): 43 s on one H200.", "HSE06 relaxation and search for lower states, in the DFT code, 2 runs (145 atoms): 41 to 44 s each on one H100.", "HSE06 relaxations and searches for lower states under strain of the perfect supercell, in the DFT code, 3 runs (144 atoms): 71 to 142 s each on one H200.", "HSE06 relaxations and searches for lower states under strain, in the DFT code, 2 runs (145 atoms): 281 to 288 s each on one H100.", "DD-r²SCAN relaxation and search for lower states of the perfect supercell, in the DFT code (144 atoms): 57 s on one H100.", "DD-r²SCAN relaxation and search for lower states, in the DFT code, 2 runs (145 atoms): 54 to 58 s each on one H100.", "r²SCAN relaxation and search for lower states of the perfect supercell, in the DFT code (144 atoms): 171 s on 16 vCPUs (AMD EPYC).", "r²SCAN relaxation and search for lower states, in the DFT code, 2 runs (145 atoms): 240 to 249 s each on 16 vCPUs (AMD EPYC 9755)."]}